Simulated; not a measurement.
{"material": "Fm-3m MnS(100) on Pnma Rb₂ZnCl₄(001)", "family": "junctions of semiconductors and insulators", "design": {"substrate": "Rb2ZnCl4", "film": "MnS", "fit": 1}, "method": "One abrupt interface between two stoichiometric slabs in vacuum, at 0 K, with the film strained to the substrate. Indices are on the axes of each space group's standard setting. Each crystal was relaxed beforehand in r²SCAN+rVV10 in VASP. The learned potential PET-MAD ranked its faces and endings, and with D3 chose the arrangement, and but for magnetic metals and some other magnets set the film's thinning and inner displacements and each slab's far face, which DFT holds as they are. r²SCAN+rVV10 in our DFT code (PAW, 480 eV, dipole correction) relaxed up to 6 Å on each side of the interface, and the same atoms of each slab alone, for up to three pairs of endings. The values are those of the pair with the highest work of separation less the cost of its two cuts, which is the potential's less what the bare slabs gain in DFT. Band edges are those of the unstrained bulk crystals in HSE06, plus any spin–orbit shift from r²SCAN in VASP, lined up by the atoms' potentials in each slab's middle, and followed to the interface along any field there.", "check_against_measurements": {"summary": "The valence offsets were compared with published measurements on 103 pairs, whatever face was measured, and the conduction offsets on 40, many of them derived from measured gaps. They were 0.91 and 0.93 eV off (root mean square). Half of the valence offsets were within 0.38 eV, but 19 missed by over 1 eV, and the worst by 3.9 eV. Sorted afterwards, those with a face that is said to be made neutral by a partly filled plane, or with a warning of a field, did no better than predicting no change, and those with a gap of over 6 eV were about 1.2 eV off. The work and the dipole are unchecked. About a fifth of the library was added after this comparison: most of its magnets, ordered alloys and semimetals, every crystal of over 24 atoms, and those with Pr, Nd or a noble gas.", "properties": {"valence offset": {"bar": "missed, with a mean error in a change of 0.92 eV, against a bar of 0.35 and 1.76 for predicting no change", "least_change_taken_as_resolved": "0.95 eV"}, "conduction offset": {"bar": "missed, with a mean error in a change of 0.70 eV, against a bar of 0.35 and 1.42 for predicting no change", "least_change_taken_as_resolved": "0.95 eV"}}}, "known_limit": "Our DFT code often warns that a k-mesh, which is shifted off Γ, lacks the crystal's symmetry. For 107 bulk crystals with that warning, the HSE06 gaps were within 0.1 eV of VASP's. Its effect on the slabs is untested.", "warnings": ["HSE06 can miss a magnet's gap by over 1 eV. It makes those of iron(III)'s and chromium(III)'s oxides too wide, and those of manganese(II)'s compounds too narrow.", "Only those faces of Rb₂ZnCl₄ that have small cells were tried, so it may have one of lower energy.", "Nothing tests how far the two crystals would react in time, or whether this interface could be grown. Other faces, endings or oxygen contents can give very different values."], "substrate": {"formula": "Rb2ZnCl4", "space_group": "Pnma", "lattice_lengths_A": [9.216, 7.102, 12.592], "face": "(001)", "cells_in_the_ending": 1, "outer_planes_before_relaxing": "RbCl₂, RbZnCl₂ at 1.2 Å", "on_the_relaxed_bare_face": "each element's outermost atom lies at a depth of 0.0 Å for Rb, 0.2 Å for Cl and 1.1 Å for Zn", "hse06_gap_eV": 5.96, "r2scan_rvv10_gap_without_spin_orbit_coupling_eV": 5.14, "spin_orbit_coupling_included": true, "bare_ionisation_energy_eV": 7.15, "bare_electron_affinity_eV": 1.19}, "film": {"formula": "MnS", "space_group": "Fm-3m", "lattice_lengths_A": [5.145, 5.145, 5.145], "face": "(100)", "cells_in_the_ending": 1, "outer_planes_before_relaxing": "Mn₂S₂, Mn₂S₂ at 2.6 Å", "on_the_relaxed_bare_face": "each element's outermost atom lies at a depth of 0.0 Å for S and 0.2 Å for Mn", "space_group_note": "The group is that without the spins. The cell was relaxed in a magnetic order of lower symmetry.", "note": "The lattice lengths are the unstrained crystal's, and the bare levels the strained film's.", "hse06_gap_eV": 2.82, "r2scan_rvv10_gap_without_spin_orbit_coupling_eV": 1.64, "spin_orbit_coupling_included": false, "bare_ionisation_energy_eV": 5.35, "bare_electron_affinity_eV": 2.53}, "fit": "5 cells of MnS(100) on 2 of Rb₂ZnCl₄(001), with [01-1] along [010], in 130.9 Å² and 224 atoms; the film is strained by +1.1% and −2.2% in the plane and +0.5% along its normal", "values": {"valence_offset_eV": 2.88, "conduction_offset_eV": -0.27, "work_of_separation_J_per_m2": 0.31, "shortest_distance_across_A": 2.81, "interface_dipole_eV": 1.08, "alignment": "straddling (type I), with the lower conduction edge in MnS and the higher valence edge in MnS"}, "standard_errors": {}, "definitions": {"valence_offset_eV": "The film's valence edge less the substrate's.", "conduction_offset_eV": "The film's conduction edge less the substrate's.", "work_of_separation_J_per_m2": "The energy to part the interface into two relaxed slabs, with the film still strained.", "shortest_distance_across_A": "The shortest distance between an atom of the substrate and one of the film.", "interface_dipole_eV": "How far joining raises the film's levels against the substrate's, from where a common vacuum level puts them."}, "search": ["the learned potential PET-MAD, with D3's dispersion, relaxed 32 placings, and has a work of separation of 0.31 J/m² for this one", "Rb₂ZnCl₄ ends, before relaxing and in one cell of its face, in RbCl₂, RbZnCl₂ at 1.2 Å", "MnS ends, before relaxing and in one cell of its face, in Mn₂S₂, Mn₂S₂ at 2.6 Å", "the potential has no spin, and was given Mg in place of Mn"], "other_endings": [], "bonding": "shortest distance across 2.81 Å (Mn–Cl, the film's atom first); contacts within 1.17 times their covalent radii and 0.7 Å of both atoms' shortest: Mn–Cl 2.3 per nm² at 2.81 Å, S–Rb 3.1 per nm² at 3.15–3.79 Å, Mn–Rb 1.5 per nm² at 3.67–3.69 Å", "magnetism": ["bulk MnS is antiferromagnetic, with 4.3 µB on Mn, which came lowest from 3 collinear starts in VASP's r²SCAN before it was relaxed, by 76 meV for each magnetic atom; longer and non-collinear orders weren't tried, and the real crystal's may differ", "in our DFT code's spheres, which differ from VASP's, its magnetic atoms nearest the interface have 4.2 to 4.4 µB on Mn, against 4.2 µB on Mn at the bare face; inside the slab they have 4.2 to 4.3 µB on Mn", "MnS's cells are counted as magnetic ones, and its slab's moments needn't cancel", "with spins started as in the bulk, the joined cell has 0.0 µB, and its parts 0.0"], "moments_of_the_structures_atoms_bohr_magnetons": [-0.0, 0.0, 0.0, 0.0, 0.0, -0.0, -0.0, -0.0, 0.0, 0.0, 0.0, 0.0, 0.0, 0.0, 0.0, 0.0, 0.0, 0.0, 0.0, 0.0, -0.0, -0.0, 0.0, -0.0, 0.0, -0.0, 0.0, 0.0, -0.0, 0.0, 0.0, 0.0, 0.0, -0.0, 0.0, -0.0, -0.0, -0.0, 0.0, 0.01, -0.01, 0.0, -0.0, 0.0, 0.0, 0.0, 0.0, -0.0, -0.0, -0.0, -0.0, 0.0, 0.0, 0.0, 0.0, 0.0, 0.0, 0.0, 0.0, 0.0, 0.0, 0.0, -0.0, -0.0, 0.0, -0.0, 0.0, -0.0, 0.0, 0.0, -0.0, 0.0, 0.0, 0.0, 0.0, 0.0, 0.0, 0.0, -0.0, -0.0, 0.0, 0.01, -0.01, 0.0, 4.29, 0.03, -4.29, -0.03, 4.29, -0.01, -4.29, 0.01, 4.27, 0.0, -4.27, -0.0, 4.27, -0.0, -4.27, 0.0, 4.25, -0.0, -4.25, 0.0, 4.26, 0.01, -4.27, -0.01, 4.2, -0.02, -4.2, 0.02, 4.29, 0.03, -4.29, -0.03, 4.29, -0.01, -4.29, 0.01, 4.27, 0.0, -4.27, -0.0, 4.27, 0.0, -4.27, -0.0, 4.28, -0.0, -4.28, 0.0, 4.28, 0.0, -4.28, -0.0, 4.33, -0.02, -4.34, 0.02, 4.29, 0.03, -4.29, -0.03, 4.29, -0.01, -4.29, 0.01, 4.27, 0.0, -4.27, -0.0, 4.27, -0.0, -4.27, 0.0, 4.27, -0.0, -4.27, 0.0, 4.28, 0.01, -4.28, -0.01, 4.22, -0.02, -4.22, 0.02, 4.29, 0.03, -4.29, -0.03, 4.29, -0.01, -4.29, 0.01, 4.27, 0.0, -4.27, -0.0, 4.27, 0.0, -4.27, -0.0, 4.28, -0.0, -4.28, 0.0, 4.27, 0.0, -4.26, -0.0, 4.35, -0.02, -4.35, 0.02, 4.29, 0.03, -4.29, -0.03, 4.29, -0.01, -4.29, 0.01, 4.27, 0.0, -4.27, -0.0, 4.27, -0.0, -4.27, 0.0, 4.24, 0.0, -4.24, -0.0, 4.26, 0.01, -4.26, -0.01, 4.16, -0.02, -4.17, 0.02], "structure": {"cell_A": [[7.102, 0.0, 0.0], [0.0, 18.432, 0.0], [0.0, 0.0, 50.4]], "symbols": "Rb Cl Cl Cl Cl Rb Zn Zn Rb Cl Cl Cl Cl Rb Rb Cl Cl Cl Cl Rb Zn Zn Rb Cl Cl Cl Cl Rb Rb Cl Cl Cl Cl Rb Zn Zn Rb Cl Cl Cl Cl Rb Rb Cl Cl Cl Cl Rb Zn Zn Rb Cl Cl Cl Cl Rb Rb Cl Cl Cl Cl Rb Zn Zn Rb Cl Cl Cl Cl Rb Rb Cl Cl Cl Cl Rb Zn Zn Rb Cl Cl Cl Cl Rb Mn S Mn S Mn S Mn S Mn S Mn S Mn S Mn S Mn S Mn S Mn S Mn S Mn S Mn S Mn S Mn S Mn S Mn S Mn S Mn S Mn S Mn S Mn S Mn S Mn S Mn S Mn S Mn S Mn S Mn S Mn S Mn S Mn S Mn S Mn S Mn S Mn S Mn S Mn S Mn S Mn S Mn S Mn S Mn S Mn S Mn S Mn S Mn S Mn S Mn S Mn S Mn S Mn S Mn S Mn S Mn S Mn S Mn S Mn S Mn S Mn S Mn S Mn S Mn S Mn S Mn S Mn S Mn S Mn S Mn S", "substrate_atoms": 84, "positions_from_the_learned_potential_A": [[5.35, 4.99, 7.59], [3.61, 7.66, 7.77], [7.06, 7.68, 7.75], [5.32, 1.89, 8.41], [1.76, 4.46, 8.49], [1.78, 1.1, 8.77], [1.77, 6.72, 8.65], [5.32, 2.57, 10.56], [5.33, 8.08, 10.74], [5.31, 4.8, 10.84], [1.76, 7.49, 10.82], [3.53, 1.63, 11.57], [0.02, 1.64, 11.58], [1.78, 4.44, 11.87], [1.78, 9.06, 13.74], [3.51, 6.26, 14.0], [0.04, 6.26, 14.0], [1.78, 2.93, 14.82], [5.33, 0.18, 14.86], [5.33, 3.45, 14.93], [5.33, 7.15, 14.99], [1.78, 2.06, 16.92], [1.78, 5.77, 16.99], [1.78, 9.04, 17.05], [5.33, 6.29, 17.09], [3.59, 2.96, 17.92], [7.06, 2.96, 17.92], [5.33, 0.16, 18.18], [5.32, 4.81, 20.11], [3.58, 7.67, 20.4], [7.03, 7.71, 20.49], [5.27, 1.77, 21.31], [1.74, 4.54, 21.0], [1.75, 1.21, 21.02], [1.77, 6.78, 21.4], [5.28, 2.38, 23.55], [5.28, 8.19, 23.45], [5.33, 4.63, 23.58], [1.82, 7.44, 23.56], [3.43, 1.33, 24.33], [0.0, 1.29, 24.34], [1.71, 4.24, 24.19], [5.35, 14.21, 7.59], [3.61, 16.88, 7.77], [7.06, 16.9, 7.75], [5.32, 11.11, 8.41], [1.76, 13.67, 8.49], [1.78, 10.32, 8.77], [1.77, 15.94, 8.65], [5.32, 11.78, 10.56], [5.33, 17.29, 10.74], [5.31, 14.02, 10.84], [1.76, 16.7, 10.82], [3.53, 10.85, 11.57], [0.02, 10.86, 11.58], [1.78, 13.66, 11.87], [1.78, 18.28, 13.74], [3.51, 15.47, 14.0], [0.04, 15.47, 14.0], [1.78, 12.14, 14.82], [5.33, 9.39, 14.86], [5.33, 12.66, 14.93], [5.33, 16.37, 14.99], [1.78, 11.28, 16.92], [1.78, 14.98, 16.99], [1.78, 18.26, 17.05], [5.33, 15.5, 17.09], [3.59, 12.17, 17.92], [7.06, 12.17, 17.92], [5.33, 9.37, 18.18], [5.32, 14.02, 19.94], [3.58, 16.89, 20.17], [7.02, 16.89, 20.23], [5.26, 10.99, 21.3], [1.77, 13.77, 20.78], [1.8, 10.5, 20.96], [1.77, 15.99, 21.15], [5.26, 11.97, 23.37], [5.26, 17.32, 23.12], [5.33, 14.2, 23.19], [1.79, 16.78, 23.26], [3.41, 11.19, 24.38], [7.07, 11.14, 24.4], [1.64, 13.79, 23.96], [6.99, 8.07, 42.62], [1.67, 9.91, 42.81], [3.44, 8.07, 42.63], [5.22, 9.91, 42.81], [1.67, 9.91, 40.19], [3.44, 8.07, 40.1], [5.22, 9.91, 40.19], [6.99, 8.07, 40.1], [3.44, 8.07, 37.52], [5.22, 9.91, 37.52], [6.99, 8.07, 37.52], [1.67, 9.91, 37.52], [5.23, 9.91, 34.94], [7.01, 8.07, 34.94], [1.68, 9.91, 34.94], [3.46, 8.07, 34.94], [7.02, 8.07, 32.35], [1.7, 9.91, 32.35], [3.47, 8.07, 32.35], [5.25, 9.91, 32.35], [1.69, 9.94, 29.71], [3.46, 8.05, 29.8], [5.24, 9.92, 29.7], [7.02, 8.06, 29.81], [3.44, 8.06, 27.31], [5.24, 9.82, 27.12], [7.04, 8.06, 27.32], [1.69, 9.85, 27.16], [6.99, 11.76, 42.62], [1.67, 13.6, 42.81], [3.44, 11.76, 42.63], [5.22, 13.6, 42.81], [1.67, 13.6, 40.19], [3.44, 11.75, 40.1], [5.22, 13.6, 40.19], [6.99, 11.75, 40.1], [3.44, 11.76, 37.52], [5.22, 13.6, 37.52], [6.99, 11.76, 37.52], [1.67, 13.6, 37.52], [5.23, 13.6, 34.94], [7.01, 11.76, 34.94], [1.68, 13.6, 34.94], [3.46, 11.76, 34.94], [7.02, 11.76, 32.35], [1.7, 13.6, 32.35], [3.47, 11.76, 32.35], [5.25, 13.6, 32.35], [1.69, 13.58, 29.69], [3.47, 11.76, 29.72], [5.24, 13.58, 29.65], [7.02, 11.76, 29.72], [3.48, 11.69, 27.06], [5.24, 13.59, 27.02], [7.0, 11.69, 27.07], [1.69, 13.6, 27.09], [6.99, 15.44, 42.62], [1.67, 17.28, 42.81], [3.44, 15.44, 42.63], [5.22, 17.28, 42.81], [1.67, 17.29, 40.19], [3.44, 15.44, 40.1], [5.22, 17.29, 40.19], [6.99, 15.44, 40.1], [3.44, 15.44, 37.52], [5.22, 17.29, 37.52], [6.99, 15.44, 37.52], [1.67, 17.29, 37.52], [5.23, 17.29, 34.94], [7.01, 15.44, 34.94], [1.68, 17.29, 34.94], [3.46, 15.44, 34.94], [7.02, 15.44, 32.35], [1.7, 17.29, 32.35], [3.47, 15.44, 32.35], [5.25, 17.29, 32.35], [1.69, 17.31, 29.64], [3.48, 15.45, 29.76], [5.24, 17.31, 29.65], [7.01, 15.45, 29.76], [3.48, 15.46, 27.27], [5.24, 17.28, 26.95], [7.0, 15.46, 27.27], [1.69, 17.28, 27.03], [6.99, 0.7, 42.62], [1.67, 2.54, 42.81], [3.44, 0.7, 42.63], [5.22, 2.54, 42.81], [1.67, 2.54, 40.19], [3.44, 0.7, 40.1], [5.22, 2.54, 40.19], [6.99, 0.7, 40.1], [3.44, 0.7, 37.52], [5.22, 2.54, 37.52], [6.99, 0.7, 37.52], [1.67, 2.54, 37.52], [5.23, 2.54, 34.94], [7.01, 0.7, 34.94], [1.68, 2.54, 34.94], [3.46, 0.7, 34.94], [7.02, 0.7, 32.35], [1.7, 2.54, 32.35], [3.47, 0.7, 32.35], [5.25, 2.54, 32.35], [1.69, 2.52, 29.71], [3.47, 0.69, 29.7], [5.24, 2.5, 29.71], [7.02, 0.69, 29.7], [3.46, 0.75, 27.01], [5.25, 2.6, 27.13], [7.03, 0.74, 27.01], [1.69, 2.63, 27.15], [6.99, 4.38, 42.62], [1.67, 6.22, 42.81], [3.44, 4.38, 42.63], [5.22, 6.22, 42.81], [1.67, 6.23, 40.19], [3.44, 4.38, 40.1], [5.22, 6.23, 40.19], [6.99, 4.38, 40.1], [3.44, 4.38, 37.52], [5.22, 6.23, 37.52], [6.99, 4.38, 37.52], [1.67, 6.23, 37.52], [5.23, 6.23, 34.94], [7.01, 4.38, 34.94], [1.68, 6.23, 34.94], [3.46, 4.38, 34.94], [7.02, 4.38, 32.35], [1.7, 6.23, 32.35], [3.47, 4.38, 32.35], [5.25, 6.23, 32.35], [1.69, 6.22, 29.74], [3.48, 4.39, 29.83], [5.24, 6.24, 29.74], [7.01, 4.39, 29.82], [3.51, 4.4, 27.38], [5.24, 6.25, 27.07], [6.97, 4.4, 27.37], [1.69, 6.18, 27.09]], "relaxed_positions_A": [[5.35, 4.99, 7.59], [3.61, 7.66, 7.77], [7.06, 7.68, 7.75], [5.32, 1.89, 8.41], [1.76, 4.46, 8.49], [1.78, 1.1, 8.77], [1.77, 6.72, 8.65], [5.32, 2.57, 10.56], [5.33, 8.08, 10.74], [5.31, 4.8, 10.84], [1.76, 7.49, 10.82], [3.53, 1.63, 11.57], [0.02, 1.64, 11.58], [1.78, 4.44, 11.87], [1.78, 9.06, 13.74], [3.51, 6.26, 14.0], [0.04, 6.26, 14.0], [1.78, 2.93, 14.82], [5.33, 0.18, 14.86], [5.33, 3.45, 14.93], [5.33, 7.15, 14.99], [1.78, 2.06, 16.92], [1.78, 5.77, 16.99], [1.78, 9.04, 17.05], [5.33, 6.29, 17.09], [3.59, 2.96, 17.92], [7.06, 2.96, 17.92], [5.33, 0.16, 18.18], [5.32, 4.81, 20.14], [3.58, 7.67, 20.39], [7.02, 7.7, 20.47], [5.28, 1.76, 21.29], [1.74, 4.55, 20.99], [1.75, 1.2, 21.08], [1.76, 6.78, 21.39], [5.28, 2.4, 23.53], [5.29, 8.18, 23.5], [5.32, 4.64, 23.56], [1.81, 7.46, 23.54], [3.43, 1.36, 24.29], [0.01, 1.32, 24.31], [1.72, 4.25, 24.2], [5.35, 14.21, 7.59], [3.61, 16.88, 7.77], [7.06, 16.9, 7.75], [5.32, 11.11, 8.41], [1.76, 13.67, 8.49], [1.78, 10.32, 8.77], [1.77, 15.94, 8.65], [5.32, 11.78, 10.56], [5.33, 17.29, 10.74], [5.31, 14.02, 10.84], [1.76, 16.7, 10.82], [3.53, 10.85, 11.57], [0.02, 10.86, 11.58], [1.78, 13.66, 11.87], [1.78, 18.28, 13.74], [3.51, 15.47, 14.0], [0.04, 15.47, 14.0], [1.78, 12.14, 14.82], [5.33, 9.39, 14.86], [5.33, 12.66, 14.93], [5.33, 16.37, 14.99], [1.78, 11.28, 16.92], [1.78, 14.98, 16.99], [1.78, 18.26, 17.05], [5.33, 15.5, 17.09], [3.59, 12.17, 17.92], [7.06, 12.17, 17.92], [5.33, 9.37, 18.18], [5.32, 14.03, 19.98], [3.58, 16.87, 20.16], [7.02, 16.87, 20.22], [5.27, 10.99, 21.28], [1.77, 13.77, 20.77], [1.78, 10.48, 21.05], [1.76, 15.99, 21.15], [5.26, 11.95, 23.36], [5.27, 17.31, 23.16], [5.32, 14.19, 23.2], [1.79, 16.79, 23.25], [3.41, 11.16, 24.35], [7.08, 11.11, 24.37], [1.65, 13.79, 23.97], [6.98, 8.07, 42.59], [1.65, 9.91, 42.78], [3.43, 8.07, 42.59], [5.2, 9.91, 42.78], [1.65, 9.91, 40.15], [3.43, 8.06, 40.07], [5.2, 9.91, 40.15], [6.98, 8.06, 40.06], [3.43, 8.07, 37.48], [5.2, 9.91, 37.48], [6.98, 8.07, 37.48], [1.65, 9.91, 37.48], [5.22, 9.91, 34.9], [6.99, 8.07, 34.9], [1.67, 9.91, 34.9], [3.44, 8.07, 34.9], [7.01, 8.07, 32.31], [1.68, 9.91, 32.31], [3.46, 8.07, 32.31], [5.23, 9.91, 32.31], [1.67, 9.94, 29.69], [3.45, 8.05, 29.79], [5.22, 9.92, 29.68], [7.0, 8.05, 29.79], [3.47, 8.05, 27.34], [5.25, 9.81, 27.12], [7.09, 8.05, 27.34], [1.71, 9.85, 27.15], [6.98, 11.75, 42.59], [1.65, 13.59, 42.78], [3.43, 11.75, 42.59], [5.2, 13.59, 42.78], [1.65, 13.6, 40.15], [3.43, 11.75, 40.07], [5.2, 13.6, 40.15], [6.98, 11.75, 40.06], [3.43, 11.75, 37.48], [5.2, 13.6, 37.48], [6.98, 11.75, 37.48], [1.65, 13.6, 37.48], [5.22, 13.6, 34.9], [6.99, 11.75, 34.9], [1.67, 13.6, 34.9], [3.44, 11.75, 34.9], [7.01, 11.75, 32.31], [1.68, 13.6, 32.31], [3.46, 11.75, 32.31], [5.23, 13.6, 32.31], [1.67, 13.58, 29.68], [3.46, 11.76, 29.71], [5.22, 13.58, 29.63], [6.99, 11.76, 29.7], [3.52, 11.7, 27.11], [5.25, 13.6, 27.02], [7.02, 11.69, 27.11], [1.7, 13.6, 27.11], [6.98, 15.44, 42.59], [1.65, 17.28, 42.78], [3.43, 15.44, 42.59], [5.2, 17.28, 42.78], [1.65, 17.28, 40.15], [3.43, 15.44, 40.07], [5.2, 17.28, 40.15], [6.98, 15.44, 40.06], [3.43, 15.44, 37.48], [5.2, 17.28, 37.48], [6.98, 15.44, 37.48], [1.65, 17.28, 37.48], [5.22, 17.28, 34.9], [6.99, 15.44, 34.9], [1.67, 17.28, 34.9], [3.44, 15.44, 34.9], [7.01, 15.44, 32.31], [1.68, 17.28, 32.31], [3.46, 15.44, 32.31], [5.23, 17.28, 32.31], [1.67, 17.3, 29.62], [3.46, 15.45, 29.74], [5.22, 17.31, 29.63], [7.0, 15.45, 29.75], [3.52, 15.45, 27.29], [5.25, 17.28, 26.96], [7.04, 15.46, 27.29], [1.7, 17.27, 27.03], [6.98, 0.69, 42.59], [1.65, 2.53, 42.78], [3.43, 0.69, 42.59], [5.2, 2.53, 42.78], [1.65, 2.54, 40.15], [3.43, 0.69, 40.07], [5.2, 2.54, 40.15], [6.98, 0.69, 40.06], [3.43, 0.7, 37.48], [5.2, 2.54, 37.48], [6.98, 0.7, 37.48], [1.65, 2.54, 37.48], [5.22, 2.54, 34.9], [6.99, 0.7, 34.9], [1.67, 2.54, 34.9], [3.44, 0.7, 34.9], [7.01, 0.7, 32.31], [1.68, 2.54, 32.31], [3.46, 0.7, 32.31], [5.23, 2.54, 32.31], [1.67, 2.52, 29.69], [3.45, 0.69, 29.68], [5.22, 2.5, 29.69], [7.0, 0.69, 29.69], [3.48, 0.74, 27.06], [5.26, 2.6, 27.12], [7.06, 0.73, 27.06], [1.71, 2.63, 27.16], [6.98, 4.38, 42.59], [1.65, 6.22, 42.78], [3.43, 4.38, 42.59], [5.2, 6.22, 42.78], [1.65, 6.22, 40.15], [3.43, 4.38, 40.07], [5.2, 6.22, 40.15], [6.98, 4.38, 40.06], [3.43, 4.38, 37.48], [5.2, 6.22, 37.48], [6.98, 4.38, 37.48], [1.65, 6.22, 37.48], [5.22, 6.22, 34.9], [6.99, 4.38, 34.9], [1.67, 6.22, 34.9], [3.44, 4.38, 34.9], [7.01, 4.38, 32.31], [1.68, 6.22, 32.31], [3.46, 4.38, 32.31], [5.23, 6.22, 32.31], [1.66, 6.22, 29.71], [3.46, 4.39, 29.81], [5.21, 6.24, 29.7], [6.99, 4.39, 29.8], [3.57, 4.4, 27.39], [5.26, 6.26, 27.06], [7.0, 4.4, 27.39], [1.7, 6.18, 27.09]], "largest_force_eV_per_A": 0.064}, "run_times": ["structure search with the learned potential PET-MAD and D3 (224 atoms): 213 s on 16 vCPUs (Intel Xeon).", "r²SCAN+rVV10 potentials and edges of a bulk crystal in our DFT code, 2 runs (4 to 28 atoms): 8 to 13 s each on 16 vCPUs (AMD EPYC).", "HSE06 band edges of a bulk crystal in our DFT code (28 atoms): 16 s on 60 vCPUs (Intel Xeon).", "HSE06 band edges of a bulk crystal in our DFT code (4 atoms): 10 s on 16 vCPUs (Intel Xeon).", "r²SCAN+rVV10 relaxation of a slab in our DFT code (224 atoms): 664 s on 60 vCPUs (Intel Xeon).", "r²SCAN+rVV10 single point of a slab in our DFT code (224 atoms): 223 s on 60 vCPUs (Intel Xeon).", "r²SCAN+rVV10 relaxation of a slab in our DFT code, 2 runs (84 to 140 atoms): 158 to 475 s each on 16 vCPUs (Intel Xeon).", "r²SCAN+rVV10 single point of a slab in our DFT code, 2 runs (84 to 140 atoms): 50 to 142 s each on 16 vCPUs (Intel Xeon)."]}